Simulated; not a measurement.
{"formula": "Hf2S3", "space_group": "Cc", "property": "orbital make-up of the electronic states", "method": {"name": "r²SCAN, with Löwdin's projections of the states", "program": "our DFT code", "known_error": "In our tests on 61 crystals, our DFT code and VASP agreed within 0.05 eV on a centre and 1 point on a share nine times in ten, but another choice of orbitals often changes a share by 10 to 60% of itself, and typically moves a centre by 0.1 eV, or by 0.3 for an early metal's d and 0.7 for a metal's p."}, "notes": ["Our DFT code projects the states on free atoms' orbitals, made orthogonal by Löwdin's method, and our own script averages over energy, so counts and shares are approximate.", "A shell's centre is the mean energy of the middle 80% of its filled states, over all its element's atoms, and its marks are the means around their 10% and 90% points. Its count includes its share of the bonds, so a formally empty shell has one too.", "Energies are from the Fermi level, and states are counted down to −17 eV. A shell may have gaps between its marks, so its centre is a mean and needn't be a level. Weight in a distant band can pull a mark far out, and the centre too.", "Densities of states are of both spins, and are converged to about 5%, except beside narrow peaks and in dips. Those at the Fermi level are averaged over about 0.1 eV, so beside a steep edge they take in its tail.", "The rest of the states lies in shells that aren't named, such as most elements' outer s, or in no orbital, as between the atoms. Most metals' empty p shells aren't projected on, so their neighbours' counts and shares take in part of that weight.", "These states are calculated without spin–orbit coupling, which would split Hf 5d."], "structure": {"cell": {"a": 10.721, "b": 6.182, "c": 12.546, "beta": 106.37}, "sites": [["Hf", "4a", 0, 0.0844, 0], ["Hf", "4a", 0.0916, 0.0839, 0.2708], ["Hf", "4a", 0.1708, 0.4206, 0.5049], ["Hf", "4a", 0.3439, 0.0884, 0.0058], ["S", "4a", 0.0484, 0.4125, 0.1335], ["S", "4a", 0.132, 0.2579, 0.8782], ["S", "4a", 0.2104, 0.0806, 0.6277], ["S", "4a", 0.2984, 0.2501, 0.3782], ["S", "4a", 0.3824, 0.4185, 0.1339], ["S", "4a", 0.458, 0.2424, 0.8764]], "relaxed_in": "r²SCAN", "starting_structure": "a guess, made by putting other elements into another crystal's structure, and relaxing or resizing it with learned potentials"}, "values": {"filled_shells": {"Hf 5d": {"electrons_per_atom": 3.0, "centre_eV": null, "lower_mark_eV": null, "upper_mark_eV": -0.3}, "S 3p": {"electrons_per_atom": 4.5, "centre_eV": -4.72, "lower_mark_eV": -6.5, "upper_mark_eV": -3.1}}, "states_at_the_fermi_level_per_eV_per_atom": 0.42, "mean_states_per_eV_per_atom_in_ranges_from_the_fermi_level": {"−1.5 to 0 eV": 0.27, "−0.3 to 0 eV": 0.46, "0 to 0.3 eV": 0.42, "0 to 1.5 eV": 0.38}, "shares_at_the_fermi_level_percent": {"Hf 5d": 80, "S 3p": 14, "the rest": 6}, "states_at_the_fermi_level_per_eV_per_atom_of_its_element": {"Hf 5d": 0.84, "S 3p": 0.099}}, "ground_state": {"method": "r²SCAN", "program": "our DFT code", "energy_above_hull_meV_per_atom": 3, "magnetic_order": "none"}, "notes_on_the_results": {"notes": ["Part of Hf 5d lies far down, among the s bands, which pull its lower mark down to −11.7 eV, and can pull its centre too, which comes out at −4.35 eV, so neither is given as a value.", "Within 1.5 eV of the Fermi level the density of states, per eV and atom and averaged over about 0.1 eV, is highest (0.64) at +1.30 eV. Unaveraged, it is under 0.002, as in a gap or a very light band, from about −2.18 to −1.38 eV."]}, "run_times": {"this_property": ["Our DFT code, r²SCAN single point with density of states (20 atoms, 147 k-points, 1,014-point k-mesh for the density of states): 3.9 min on 16 vCPUs (AMD EPYC)."]}}